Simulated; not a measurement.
{"series": "The ideal strength of WC-type crystals in shear on (1 1 -2 0) along [0 0 0 1]", "what_changes": "the crystal", "about": "These values are gathered from the members' own records, and the series may have further members that aren't given here. A pair of members is compared in the methods that have both. The methods disagree on it if two put it in opposite orders, each by more than any stated margin, and it's otherwise too close to tell if one is within that margin. Signs are counted likewise. A percentage is null where the mean size is within the margin. Agreement between methods doesn't show that they're right.", "quantities": [{"quantity": "the peak stress, in GPa", "methods_and_checks": ["The ideal strength is the first peak of the true stress against the engineering strain, along a path that keeps the cell's periodicity and the symmetry that the load leaves. It is an upper bound for a crystal with no defects, and real ones usually fail far below it. Each functional followed its own path in VASP 6.6.1 (a patched build). On the cases calculated so far, the main method missed its check against published measurements, most of them taken from abstracts or at second hand: a crystal's lowest limit in shear differed from the stress at an indenter's first pop-in by 38% (1.9 GPa) at the median of 22 crystals, and was the higher in 12, and the order was right in 83% of the pairs whose measurements differ by over 30%."], "members": [{"member": "WC-type TaN", "note": "In r²SCAN the path becomes unstable at about 17.2% strain and 34.1 GPa, which is 90% of its highest stress, by a long elastic wave that runs along about (0, -1, 0) in x, y and z and moves the atoms along (0.8, 0, 0.6). Beyond that the crystal would leave this path. It may fail there, or turn into a less symmetric form that carries more, which wasn't followed.", "r2SCAN": 37.7, "PBEsol": 36.7, "RPBE": 32.3}, {"member": "WC-type WC", "r2SCAN": 42.4, "PBEsol": 42.6, "RPBE": 38.2}], "agreement": {"margin": 0.2, "all methods": {"on_each_member's_sign": {"agree": 2, "disagree": 0}, "on_each_pair's_order": {"agree": 1, "disagree": 0}}, "PBEsol against r2SCAN": {"on_each_member's_sign": {"agree": 2, "disagree": 0}, "on_each_pair's_order": {"agree": 1, "disagree": 0}, "mean_difference": -0.4, "mean_absolute_difference_as_percent_of_the_mean_size": 1.5, "mean_absolute_difference_in_changes_between_members_as_percent_of_their_mean_size": 25.5}, "RPBE against r2SCAN": {"on_each_member's_sign": {"agree": 2, "disagree": 0}, "on_each_pair's_order": {"agree": 1, "disagree": 0}, "mean_difference": -4.8, "mean_absolute_difference_as_percent_of_the_mean_size": 12.0, "mean_absolute_difference_in_changes_between_members_as_percent_of_their_mean_size": 25.5}}}, {"quantity": "the strain at the peak, in per cent", "methods_and_checks": ["The ideal strength is the first peak of the true stress against the engineering strain, along a path that keeps the cell's periodicity and the symmetry that the load leaves. It is an upper bound for a crystal with no defects, and real ones usually fail far below it. Each functional followed its own path in VASP 6.6.1 (a patched build). On the cases calculated so far, the main method missed its check against published measurements, most of them taken from abstracts or at second hand: a crystal's lowest limit in shear differed from the stress at an indenter's first pop-in by 38% (1.9 GPa) at the median of 22 crystals, and was the higher in 12, and the order was right in 83% of the pairs whose measurements differ by over 30%."], "members": [{"member": "WC-type TaN", "note": "In r²SCAN the path becomes unstable at about 17.2% strain and 34.1 GPa, which is 90% of its highest stress, by a long elastic wave that runs along about (0, -1, 0) in x, y and z and moves the atoms along (0.8, 0, 0.6). Beyond that the crystal would leave this path. It may fail there, or turn into a less symmetric form that carries more, which wasn't followed.", "r2SCAN": 24.5, "PBEsol": 23.0, "RPBE": 23.2}, {"member": "WC-type WC", "r2SCAN": 21.0, "PBEsol": 21.0, "RPBE": 21.0}], "agreement": {"margin": 2.0, "all methods": {"on_each_member's_sign": {"agree": 2, "disagree": 0}, "on_each_pair's_order": {"agree": 0, "disagree": 0, "too_close_to_tell": 1}}, "PBEsol against r2SCAN": {"on_each_member's_sign": {"agree": 2, "disagree": 0}, "on_each_pair's_order": {"agree": 0, "disagree": 0, "too_close_to_tell": 1}, "mean_difference": -0.75, "mean_absolute_difference_as_percent_of_the_mean_size": 3.3, "mean_absolute_difference_in_changes_between_members_as_percent_of_their_mean_size": 42.9}, "RPBE against r2SCAN": {"on_each_member's_sign": {"agree": 2, "disagree": 0}, "on_each_pair's_order": {"agree": 1, "disagree": 0}, "mean_difference": -0.65, "mean_absolute_difference_as_percent_of_the_mean_size": 2.9, "mean_absolute_difference_in_changes_between_members_as_percent_of_their_mean_size": 37.1}}}]}